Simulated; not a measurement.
{"series": "Single impacts of H on bare Mo(110), along the normal, aimed at a point 0.1 Å from the highest Mo atom", "what_changes": "the impact's energy", "about": "These values are gathered from the members' own records, and the series may have further members that aren't given here. A pair of members is compared in the methods that have both. The methods disagree on it if two put it in opposite orders, each by more than any stated margin, and it's otherwise too close to tell if one is within that margin. Signs are counted likewise. A percentage is null where the mean size is within the margin. Agreement between methods doesn't show that they're right.", "quantities": [{"quantity": "the share of its energy that the projectile takes away, in %", "methods_and_checks": ["Each value is from one trajectory of a neutral atom into a slab at rest, by Born–Oppenheimer dynamics in VASP in the functional that is named. It hasn't been checked against measurements. The periodic cells are small, which can change what leaves and the damage. Such cells were tested against much larger ones with Ar, on a learned potential. Where either cell lost an atom off its top, both lost as many in about 70%. The counts of broken bonds differed by 28% of their mean. Bonds are judged by distance."], "members": [{"member": "5 eV", "note": "In r²SCAN: The H is reflected, and keeps 4.77 eV (95.5% of its energy). Nothing else leaves within 74 fs. No bond is left broken or new. The share leaves out the H's loss to the metal's electrons, which may well be the larger. Its own record lists a doubt.", "r²SCAN": 95.5}, {"member": "25 eV", "note": "In r²SCAN: The H is reflected, and keeps 24.04 eV (96.2% of its energy). Nothing else leaves within 70 fs. No bond is left broken or new. The share leaves out the H's loss to the metal's electrons, which may well be the larger.", "r²SCAN": 96.2}]}, {"quantity": "the projectile's greatest depth beneath the host's highest atom, in Å", "methods_and_checks": ["Each value is from one trajectory of a neutral atom into a slab at rest, by Born–Oppenheimer dynamics in VASP in the functional that is named. It hasn't been checked against measurements."], "members": [{"member": "5 eV", "note": "Its own record lists a doubt.", "r²SCAN": -1.06}, {"member": "25 eV", "r²SCAN": -0.77}]}, {"quantity": "the greatest kinetic energy of any of the slab's atoms, in eV", "methods_and_checks": ["Each value is from one trajectory of a neutral atom into a slab at rest, by Born–Oppenheimer dynamics in VASP in the functional that is named. It hasn't been checked against measurements."], "members": [{"member": "5 eV", "note": "Its own record lists a doubt.", "r²SCAN": 0.23}, {"member": "25 eV", "r²SCAN": 1.02}]}, {"quantity": "the potential energy at the step with the greatest force on the projectile, in eV", "methods_and_checks": ["Single points in VASP on structures from one r²SCAN trajectory for each member, counted from the slab at rest and the projectile far away. All the methods share those structures, and what an impact leaves is partly chance, so their agreement doesn't make a jump between members a trend. No such energy has been checked against a measurement."], "members": [{"member": "5 eV", "note": "Its own record lists a doubt.", "r²SCAN": 4.94, "r²SCAN+rVV10": 4.93, "PBEsol": 4.86, "RPBE": 5.16}, {"member": "25 eV", "r²SCAN": 24.62, "r²SCAN+rVV10": 24.62, "PBEsol": 24.54, "RPBE": 24.84}], "agreement": {"margin": 0.2, "all methods": {"on_each_member's_sign": {"agree": 2, "disagree": 0}, "on_each_pair's_order": {"agree": 1, "disagree": 0}}, "r²SCAN+rVV10 against r²SCAN": {"on_each_member's_sign": {"agree": 2, "disagree": 0}, "on_each_pair's_order": {"agree": 1, "disagree": 0}, "mean_difference": -0.005, "mean_absolute_difference_as_percent_of_the_mean_size": 0.0, "mean_absolute_difference_in_changes_between_members_as_percent_of_their_mean_size": 0.1}, "PBEsol against r²SCAN": {"on_each_member's_sign": {"agree": 2, "disagree": 0}, "on_each_pair's_order": {"agree": 1, "disagree": 0}, "mean_difference": -0.08, "mean_absolute_difference_as_percent_of_the_mean_size": 0.5, "mean_absolute_difference_in_changes_between_members_as_percent_of_their_mean_size": 0.0}, "RPBE against r²SCAN": {"on_each_member's_sign": {"agree": 2, "disagree": 0}, "on_each_pair's_order": {"agree": 1, "disagree": 0}, "mean_difference": 0.22, "mean_absolute_difference_as_percent_of_the_mean_size": 1.5, "mean_absolute_difference_in_changes_between_members_as_percent_of_their_mean_size": 0.0}}}]}